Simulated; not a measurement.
{"film": "amorphous In–Ga–Zn oxide (In:Ga:Zn = 2:1:3)", "defect": "an oxygen vacancy", "series": "Oxygen vacancies in amorphous In–Ga–Zn oxide (In:Ga:Zn = 2:1:3), from site to site", "method": "Plane-wave PAW DFT in our DFT code, at the one k-point (¼, ¼, ¼) and at the film's own fixed lattice. r²SCAN found the structures, with the middle of a smooth cutoff at 330 eV in the searches and then at 540 eV. HSE06, DD-PBE0 and HISS are single points at those structures, at 510 eV. DD-PBE0 has 1/ε∞ = 0.26 of exact exchange, by the film's calculated ε∞, and HISS is a double range-separated hybrid. An even number of electrons was relaxed without spin, and then tested for a lower magnetic state in r²SCAN, but in the hybrids only at saddles with a narrow gap. \"HSE06, relaxed\" is no single point, but has each structure converged again in HSE06. At each charge DFT relaxed starting structures about the site, and for a full shell that stayed there a learned potential proposed more. The lowest form at the site was taken, which needn't be the lowest in the cell. Where hops were searched, it then settled, step by step, into any lower minimum that it reaches with its electrons kept, either over less than 0.2 eV or, if that minimum is no hop away, by a way no higher than its lowest hop. Values are for the settled form unless they say otherwise. A vacancy lies at that O site of the perfect film which is left over when all O are matched to those by the least movement, so it can move while trapped electrons stay on some of the same metals. An ionised one often settles at another site, and its main level then includes that move. Annealing, which wasn't done, would let an ionised one find lower sites and the glass close up further about it, and so raise its levels. A hop moves an O or H by over 1.5 Å to another site, or changes what an H is bonded to. It keeps any trapped electrons at every minimum and saddle on its way, and in r²SCAN has a barrier back of at least 0.15 eV. Its barrier is r²SCAN's highest saddle over the start, with no zero-point energy or correction for images. Where it has several, those within 0.1 eV of that one were tested too, and some lower ones, as where its prefactor is large. Its rate adds the waiting time over any of them that lengthens the wait by a quarter or more in some method. An untested one may still be the slowest. A rate is along that one way, and counts no time in any minimum but the start. A hop's end may fall further. A single hop may be undone, so these aren't the activation energies of diffusion. Climbing-image nudged elastic bands (NEBs) ran towards the likeliest neighbouring minima. A saddle was sought at each hump, and any that converged was relaxed down both sides, until saddles, or NEBs with no hump, joined the two ends, or a few rounds had run. The lowest hops found are given, with each sort of end in turn. Rates are from harmonic transition-state theory with quantum modes and no thermal expansion, times Skodje and Truhlar's tunnelling factor for a parabolic barrier. A prefactor is one saddle's rate divided by exp(−barrier/kT), so it includes the zero-point energy, which the barrier leaves out. Every method's rate has r²SCAN's prefactor, in which any other mode within 15 cm⁻¹ of zero counts as 15. The modes are the whole cell's, at the lower cutoff. Structures and charges are r²SCAN's. In, Ga and Zn count as bonded to O within 2.65, 2.35 and 2.5 Å, and to H within 2.45, 2.2 and 2.25. A bond to O is broken or made if it passes that by 0.15 Å on both sides. Coordinates are in Å from the O, the vacant site, the H or the middle of two H.", "film's_making": "The film is modelled by 7 cubic, periodic and stoichiometric cells of 162 atoms, with no surface and no hydrogen of their own. A learned potential cooled each from a melt, at 10 K/ps from 1,900 to 700 K, at no pressure. 3 more of this film's cells were dropped for beginning to crystallise. r²SCAN relaxed the cells to zero pressure, though a cube keeps a shear stress of about 1 GPa, and aged them: it put a vacancy (neutral, and +2) or a proton at each O, or a hydride beside each metal atom, relaxed, undid that and relaxed again, and kept any form that was over 0.04 eV lower with no O–O or metal–metal bond. A wider search can still find lower ones. A sputtered or ALD film isn't made so, and its structure may differ.", "known_errors": "At 34 sites r²SCAN's search was repeated with twice the effort and another seed. Of their 50 lowest barriers, 37 stayed within 0.05 eV. The rest moved by a median of 24%, and three several-fold, mostly as the defect began in another form. At the full cutoff and with opposite finite differences, 12 hops' r²SCAN prefactors moved by 0.08 of a decade (root mean square; 20%), but the harmonic approximation itself wasn't tested. Converged again in cells eight times as large, in r²SCAN at the lower cutoff, 61 barriers moved by 0.10 eV (root mean square; 12% of their mean), and most where the defect rearranges the film widely. Nine more had saddles whose filled level lay over r²SCAN's conduction edge or within 0.3 eV of it, and at least four of those ionised. Even with their electrons kept at the defect, the nine fell by 25% on average (17% in HSE06 at those structures), and two by over 75%. At the same structures, 31 r²SCAN barriers differed in VASP by 0.05 eV (root mean square; 6%). Against the RPA at the same structures, 36 barriers of defects with H were on average 12% lower in r²SCAN, and 7 to 8% in HSE06 and DD-PBE0, while HISS's scattered by 12%. For 24 of bare vacancies, the root mean square difference was 5% in HSE06 and DD-PBE0, 10% in r²SCAN and 14% in HISS. ", "lab_check": "We found no measured barrier or rate that is known to be this defect's, so these values are unchecked. Models of films' anneals and transistors' drift that were built on like calculations have missed their tests against measurements.", "cell": {"atoms": "In24 Ga12 Zn36 O90", "side_Å": 12.56, "film's_density_g/cm³": 6.06}, "site": "cell 1, site 152 (In2GaZn), an O that was chosen at random, apart from its cell's others, but its defect then led to a lower form of the cell, in which it needn't be a typical one", "charges": [{"charge": "+2", "start": {"vacant_O_site_in_the_perfect_film": {"its_metals_(and_how_many_O_each_has)": "Ga at 1.89 Å (4 O), Zn at 2.12 Å (4 O), In at 2.22 Å (6 O), In at 2.26 Å (6 O)", "Bader_charge_e": -1.3, "electron's_potential_energy_over_the_mean_at_O_eV": 0.18}}, "search": "11 relaxations at neighbouring places, 12 NEBs and 10 saddles", "hops": [{"hop": "the vacancy moves", "saddles_on_the_way": 1, "at_the_highest": "a rearrangement on the way", "film's_change": {"furthest_move": "O by 2.28 Å", "move_over_0.5_Å": "2 O, 1 Ga and 1 Zn", "bonds_broken": "1 In–O, 1 Ga–O and 1 Zn–O", "bonds_made": "1 In–O, 2 Ga–O and 2 Zn–O"}, "saddle": {"its_unstable_mode_moves_most": "Ga", "moving_O's_metals": "Ga at 1.76 Å (4 O), Zn at 1.92 Å (5 O), Zn at 2.07 Å (5 O)", "atoms_within_3.5_Å_of_the_moving_O_xyz": "O 0.00 0.00 0.00; Ga 0.09 -1.38 -1.08; Zn -0.01 0.71 1.78; Zn 1.51 1.31 -0.52; O 1.25 2.15 1.23; O -1.97 1.21 1.60; O 2.07 0.08 -2.00; O 1.35 -0.92 2.39; O 1.61 -2.32 -0.72; O -1.79 1.93 -1.49; O -0.76 -1.34 -2.66; Zn 2.20 -2.14 1.10", "imaginary_wavenumber_cm⁻¹": 64}, "end": {"metals_about_the_emptied_site": "GaZn2"}, "end_over_the_start_eV": {"r²SCAN": -0.97, "HSE06": -0.94, "DD-PBE0": -0.93, "HISS": -0.84, "HSE06, relaxed": -0.94}, "barrier_eV": {"r²SCAN": 0.42, "HSE06": 0.48, "DD-PBE0": 0.49, "HISS": 0.63, "HSE06, relaxed": 0.48}, "barrier's_range_across_methods": {"eV": 0.2, "percent_of_their_mean": 41}, "zero-point_change_eV": -0.04, "rates": {"100 °C": {"prefactor_THz": 11.0, "log10_of_the_rate_per_second": {"r²SCAN": 7.3, "HSE06": 6.6, "DD-PBE0": 6.4, "HISS": 4.5, "HSE06, relaxed": 6.6}, "range_in_decades": 2.8}, "250 °C": {"prefactor_THz": 9.6, "log10_of_the_rate_per_second": {"r²SCAN": 8.9, "HSE06": 8.4, "DD-PBE0": 8.2, "HISS": 6.9, "HSE06, relaxed": 8.4}, "range_in_decades": 2.0}, "400 °C": {"prefactor_THz": 9.0, "log10_of_the_rate_per_second": {"r²SCAN": 9.8, "HSE06": 9.4, "DD-PBE0": 9.3, "HISS": 8.2, "HSE06, relaxed": 9.4}, "range_in_decades": 1.5}}}, {"hop": "the vacancy moves", "saddles_on_the_way": 1, "film's_change": {"furthest_move": "O by 1.76 Å", "move_over_0.5_Å": "1 O and 3 Zn", "bonds_broken": "1 In–O and 3 Zn–O", "bonds_made": "4 Zn–O"}, "saddle": {"its_unstable_mode_moves_most": "O", "moving_O's_metals": "In at 2.03 Å (5 O), In at 2.09 Å (5 O)", "atoms_within_3.5_Å_of_the_moving_O_xyz": "O 0.00 0.00 0.00; In -0.64 1.92 -0.19; In 0.76 -1.63 -1.07; O 1.92 -1.40 0.82; Zn 2.21 0.43 1.16; In 0.27 -1.87 2.16; O -0.19 2.32 2.03; In -2.49 -1.78 -0.40; O -0.95 1.65 -2.54; O -1.75 -2.19 1.55; O -1.01 -2.60 -1.59", "imaginary_wavenumber_cm⁻¹": 144}, "end": {"metals_about_the_emptied_site": "In4"}, "end_over_the_start_eV": {"r²SCAN": 0.13, "HSE06": 0.06, "DD-PBE0": 0.05, "HISS": -0.03, "HSE06, relaxed": 0.06}, "barrier_eV": {"r²SCAN": 0.53, "HSE06": 0.5, "DD-PBE0": 0.5, "HISS": 0.52, "HSE06, relaxed": 0.5}, "barrier's_range_across_methods": {"eV": 0.02, "percent_of_their_mean": 5}, "zero-point_change_eV": -0.02, "rates": {"100 °C": {"prefactor_THz": 15.0, "log10_of_the_rate_per_second": {"r²SCAN": 6.1, "HSE06": 6.4, "DD-PBE0": 6.4, "HISS": 6.1, "HSE06, relaxed": 6.4}, "range_in_decades": 0.3}, "250 °C": {"prefactor_THz": 15.0, "log10_of_the_rate_per_second": {"r²SCAN": 8.1, "HSE06": 8.4, "DD-PBE0": 8.3, "HISS": 8.1, "HSE06, relaxed": 8.3}, "range_in_decades": 0.2}, "400 °C": {"prefactor_THz": 15.0, "log10_of_the_rate_per_second": {"r²SCAN": 9.3, "HSE06": 9.4, "DD-PBE0": 9.4, "HISS": 9.3, "HSE06, relaxed": 9.4}, "range_in_decades": 0.2}}}, {"hop": "the vacancy moves", "saddles_on_the_way": 1, "film's_change": {"furthest_move": "O by 2.09 Å", "move_over_0.5_Å": "2 O", "bonds_broken": "2 In–O, 1 Ga–O and 1 Zn–O", "bonds_made": "1 Ga–O and 2 Zn–O"}, "saddle": {"its_unstable_mode_moves_most": "O", "moving_O's_metals": "Zn at 1.91 Å (5 O), In at 2.05 Å (5 O), Zn at 2.06 Å (5 O)", "atoms_within_3.5_Å_of_the_moving_O_xyz": "O 0.00 0.00 0.00; Zn 1.87 0.39 -0.15; In -1.79 -0.99 -0.18; Zn -0.29 1.48 1.40; O -1.44 -0.41 2.00; Zn 1.17 -2.06 1.04; O 1.81 0.32 -2.09; O 1.70 1.24 2.04; O 0.18 3.10 0.12; O 2.87 -1.27 0.54; In -0.83 2.79 -1.65; O 0.97 -1.57 2.90; O -2.02 -1.04 -2.58; O -2.60 1.54 -1.72", "imaginary_wavenumber_cm⁻¹": 155}, "end": {"metals_about_the_emptied_site": "In2Zn2"}, "end_over_the_start_eV": {"r²SCAN": -0.22, "HSE06": -0.31, "DD-PBE0": -0.31, "HISS": -0.3, "HSE06, relaxed": -0.32}, "barrier_eV": {"r²SCAN": 0.62, "HSE06": 0.59, "DD-PBE0": 0.6, "HISS": 0.65, "HSE06, relaxed": 0.51}, "barrier's_range_across_methods": {"eV": 0.14, "percent_of_their_mean": 24}, "zero-point_change_eV": -0.03, "rates": {"100 °C": {"prefactor_THz": 42.0, "log10_of_the_rate_per_second": {"r²SCAN": 5.3, "HSE06": 5.7, "DD-PBE0": 5.6, "HISS": 4.8, "HSE06, relaxed": 6.7}, "range_in_decades": 1.9}, "250 °C": {"prefactor_THz": 40.0, "log10_of_the_rate_per_second": {"r²SCAN": 7.6, "HSE06": 7.9, "DD-PBE0": 7.9, "HISS": 7.3, "HSE06, relaxed": 8.7}, "range_in_decades": 1.4}, "400 °C": {"prefactor_THz": 39.0, "log10_of_the_rate_per_second": {"r²SCAN": 9.0, "HSE06": 9.2, "DD-PBE0": 9.1, "HISS": 8.7, "HSE06, relaxed": 9.8}, "range_in_decades": 1.1}}}]}, {"charge": "0", "start": {"vacant_O_site_in_the_perfect_film": {"its_metals_(and_how_many_O_each_has)": "Ga at 1.89 Å (4 O), Zn at 2.12 Å (4 O), In at 2.22 Å (6 O), In at 2.26 Å (6 O)", "Bader_charge_e": -1.3, "electron's_potential_energy_over_the_mean_at_O_eV": 0.18}, "trapped_electrons": {"of_the_highest_filled_level": "Ga with 3 O has 18% (and gains 0.65 e), In with 5 O has 12% (and gains 0.37 e)", "closest_of_those_metals": "Ga–In at 2.87 Å, against 3.46 in the perfect film"}}, "search": "12 relaxations at neighbouring places, 9 NEBs and 7 saddles", "ionising": "It can give electrons to the conduction band. In r²SCAN the lowest such way found has its top 0.00 eV over the start. That is only an upper bound, and has no rate, since the band lies well over its true edge at this k-point.", "hops": "None with a converged saddle and its electrons trapped all the way was found within about 3.5 eV, which doesn't show that there is none."}], "note_on_the_runs": "A run of rough relaxations has up to four, with the time of all and the steps of the longest.", "run_times": ["rough r²SCAN relaxations of a search, in our DFT code, 7 runs (161 atoms): 37 to 422 s each on 8 vCPUs (AMD EPYC, Intel Xeon).", "rough r²SCAN bands, with their saddles and descents, in our DFT code, 58 runs (161 atoms): 68 to 1,983 s each on 8 vCPUs (AMD EPYC, Intel Xeon).", "rough r²SCAN relaxations of a search, in our DFT code, 9 runs (161 atoms): 412 to 1,790 s each on 4 vCPUs (AMD EPYC, Intel Xeon).", "rough r²SCAN bands, with their saddles and descents, in our DFT code, 21 runs (161 atoms): 118 to 1,691 s each on 4 vCPUs (AMD EPYC, Intel Xeon).", "r²SCAN saddle search and single point, in our DFT code, 3 runs (161 atoms): 212 to 613 s each on 8 vCPUs (AMD EPYC, Intel Xeon).", "single points in HSE06, DD-PBE0, HISS, with the search for lower states, in our DFT code, 6 runs (161 atoms): 40 to 46 s each on one H100.", "HSE06 saddle search and single point, in our DFT code, 3 runs (161 atoms): 29 to 54 s each on one H100.", "r²SCAN relaxation and single point, in our DFT code, 4 runs (161 atoms): 150 to 400 s each on 8 vCPUs (AMD EPYC, Intel Xeon).", "HSE06 relaxation and single point, in our DFT code, 3 runs (161 atoms): 21 to 24 s each on one H100.", "the whole cell's rough r²SCAN force constants, by finite differences, in our DFT code, 4 runs (161 atoms): 175 to 180 s each on one H100."]}